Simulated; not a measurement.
{"subject": "a clean grain boundary", "material": "Si (diamond)", "boundary": "Σ61 (650)[001] symmetric tilt boundary", "method": "Plane-wave PAW DFT in our DFT code, at 0 K, without vibrations or spin–orbit coupling. The cell is a periodic bicrystal of 200 atoms, with two equivalent boundaries about 17 Å apart. r²SCAN relaxed its atoms (to 0.01 eV/Å, from a shaken start in place of the program's test for saddles) and its third vector, with the other two held at r²SCAN's bulk lattice. The boundary's energy is the bicrystal's excess over the perfect crystal, on the same k-points in the plane. The work of separation is the energy to part one boundary into two faces in the same repeat, so it has no plastic work and no larger reconstruction. The faces are as the cut leaves them, and may keep part of the boundary. r²SCAN relaxed the faces on a coarser mesh, and their energy is on the bicrystal's. The values in HSE06 and PBEsol are single points on r²SCAN's structures, scaled evenly to each method's own bulk volume. The bicrystal's mesh has 5 k-points (3 in HSE06), a Gaussian smearing of 0.01 eV is extrapolated to none, and the smooth cutoff's middle is 450 eV in r²SCAN, 300 eV in HSE06 and 450 eV in PBEsol. The search for lower electronic states was on for these energies.", "search": "Potentials only proposed the structures. 2,425 trials, many with annealing, varied the grains' slide and the boundary's number of atoms, in one coincidence cell alone. Most ran on Tersoff's and Kumagai's potentials for silicon, scaled to this lattice, and the learned potential PET-MAD ranked the best. The first two searches, which were independent, ended on the same energy. r²SCAN relaxed 3 candidates, and this is the lowest that ended soundly, or the simplest within 0.003 J/m² plus 0.7% of it. The cut is the weakest that the potential found among 121 flat and wavy ones, with the two weakest compared in r²SCAN.", "lab_check": "Our energies of semiconductors' boundaries have no lab check, as we found no usable measurement in Si or Ge.", "our_tests": "These are of samples from all our crystals. Of 62 boundaries searched again, about three times as long and from other seeds, 4 fell by 3 to 5% in energy and no other by over 1%. In 30, grains 1.7 times as thick changed the energy by 1.3% on average (at most 6.5%), and the excess volume by 0.03 Å (10% of its mean). Relaxing 13 again, with no symmetry and the program's own tolerances and test for saddles, left 12 within 0.5%, while one grain of the other transformed. On six, VASP's r²SCAN was within 3% of our DFT code's in the work of separation, and in the energy within 4%, or 0.003 J/m² for a twin of 0.02.", "doubts": ["Its work of separation is an upper bound, as a larger repeat or a further search may find a weaker cut.", "Some of these results are doubtful; see the notes after them."], "geometry": {"relation": "The upper grain is the lower one turned by 180° about the boundary's normal.", "disorientation_deg": 10.4, "lower_grain's_directions": {"x": "[001]", "y": "[5-60]"}, "r²SCAN_lattice_constants_A": [5.444, 5.444, 5.444], "in_series": ["symmetric tilt about [001], at 79.6° (the tilt angle, which is 0° on (100))"]}, "boundary_energy_J_m2": {"r²SCAN": 0.597, "HSE06": 0.595, "PBEsol": 0.521}, "work_of_separation_J_m2": {"r²SCAN": 2.86, "HSE06": 2.88, "PBEsol": 2.69}, "agreement": "The methods agree on the sign of the boundary's energy, and span 13% of r²SCAN's value. The methods agree on the sign of the work of separation, and span 7% of r²SCAN's value.", "r²SCAN_plain_faces": {"about": "r²SCAN relaxed the perfect crystal's slab, 14 Å thick or more and in its smallest repeat, at the flat cut on this plane that the potential found weakest. Where the grains' planes differ, it's the mean of their two slabs. The work to those faces is the work of that cleaving less the boundary's energy.", "work_of_cleaving_the_perfect_crystal_J_m2": 3.39, "work_of_separation_to_those_faces_J_m2": 2.79}, "r²SCAN_form": {"about": "A bond joins atoms within 2.95 Å. An atom is disturbed if its nearest shells, of twelve or more atoms, lie, as a root mean square, over a tenth of the shortest bond from their places in either grain. A hole's radius is the distance from its middle to the nearest nucleus. Counts are for one boundary.", "excess_volume_A3_per_A2": -0.02, "repeat_in_coincidence_cells": 1, "repeat's_area_A2": 115.7, "the_boundary's_plane_is": "no mirror or glide plane", "disturbed_atoms_per_nm2": 28.5, "net_bonds_missing_per_nm2": 0.0, "bonds_cut_in_separation_per_nm2": 10.4, "shortest_distances_A": {"bicrystal": {"Si–Si": 2.28}, "bulk": {"Si–Si": 2.36}}, "roomiest_hole's_radius_A": {"bicrystal": 2.55, "bulk": 2.36}}, "r²SCAN_sites": {"about": "The 12 most disturbed of the boundary's unlike sites, and then the bulk's.", "columns": ["element", "height_over_the_boundary_A", "in_each_repeat", "bonds", "shortest_bond_A", "mean_bond_A", "voronoi_volume_A3"], "rows": [["Si", 0.0, 1, 4, 2.3, 2.34, 19.8], ["Si", 0.73, 2, 4, 2.28, 2.31, 19.1], ["Si", 1.9, 2, 4, 2.3, 2.35, 20.3], ["Si", 1.18, 2, 4, 2.39, 2.47, 23.4], ["Si", 2.49, 2, 4, 2.28, 2.33, 18.8], ["Si", 0.94, 2, 4, 2.28, 2.29, 18.3], ["Si", 3.72, 2, 4, 2.36, 2.37, 20.3], ["Si", 1.02, 2, 4, 2.39, 2.43, 22.1], ["Si", 3.26, 2, 4, 2.36, 2.4, 21.0], ["Si", 4.29, 2, 4, 2.28, 2.33, 19.4], ["Si", 0.96, 2, 4, 2.29, 2.31, 19.0], ["Si", 5.64, 2, 4, 2.35, 2.36, 20.0], ["Si", "bulk", null, 4, 2.36, 2.36, 20.2]]}, "band_edges_eV": {"about": "The bicrystal's levels are of its sampled k-points alone, which can miss their extremes by tenths of an eV, and a level within about 0.05 eV of an edge can't be told from it. The grains' edges are the perfect crystal's, aligned by the potentials at the atoms in their middles, and where the grains differ, the edge nearer to midgap is taken, and their offset alone narrows the cell's gap. A level beyond its edge, or a gap wider than the crystal's, comes from that sampling or the thin grains, and means only that no level was found in the gap there.", "r²SCAN": {"gap": 0.63, "the_perfect_crystal's_gap": 0.78, "highest_filled_level_over_the_valence_edge": 0.11, "lowest_empty_level_over_the_conduction_edge": -0.04}, "HSE06": {"gap": 0.99, "the_perfect_crystal's_gap": 1.14, "highest_filled_level_over_the_valence_edge": 0.11, "lowest_empty_level_over_the_conduction_edge": -0.04}, "PBEsol": {"gap": 0.36, "the_perfect_crystal's_gap": 0.48, "highest_filled_level_over_the_valence_edge": 0.09, "lowest_empty_level_over_the_conduction_edge": -0.02}}, "r²SCAN_other_forms": [{"repeat_in_coincidence_cells": 1, "boundary_energy_J_m2": 0.647, "excess_volume_A3_per_A2": 0.15}, {"repeat_in_coincidence_cells": 1, "boundary_energy_J_m2": 0.658, "excess_volume_A3_per_A2": 0.01}], "r²SCAN_structure": {"about": "The relaxed bicrystal, in Cartesian Å. One boundary lies at z = 17.41, and the other at about 0.", "cell": [[5.444, 0.0, 0.0], [2.722, 21.26, 0.0], [0.0, 0.0, 34.818]], "atoms": ["Si 2.72 11.20 0.00", "Si 6.33 12.52 0.73", "Si 2.07 14.46 0.94", "Si 6.11 16.27 0.96", "Si 6.13 19.99 0.96", "Si 7.51 18.11 0.97", "Si 4.78 0.63 0.97", "Si 3.41 2.55 0.98", "Si 4.78 4.49 0.99", "Si 3.42 6.46 1.02", "Si 4.90 8.38 1.18", "Si 3.63 10.26 1.90", "Si 4.91 12.16 2.49", "Si 3.54 14.10 2.68", "Si 4.79 16.05 2.84", "Si 3.43 17.95 2.87", "Si 4.80 19.86 2.90", "Si 0.70 0.51 2.91", "Si 2.07 2.43 2.93", "Si 0.71 4.37 2.96", "Si 2.14 6.28 3.07", "Si 6.20 8.18 3.26", "Si 2.13 10.06 3.72", "Si 6.29 11.98 4.29", "Si 2.13 13.94 4.52", "Si 6.21 15.86 4.68", "Si 7.53 17.80 4.78", "Si 6.16 19.71 4.82", "Si 4.81 0.36 4.85", "Si 3.44 2.28 4.88", "Si 4.83 4.20 4.94", "Si 3.46 6.11 5.06", "Si 4.86 8.01 5.26", "Si 3.50 9.90 5.64", "Si 4.83 11.81 6.10", "Si 3.51 13.75 6.38", "Si 4.84 15.68 6.56", "Si 3.47 17.60 6.67", "Si 4.81 19.53 6.74", "Si 0.73 0.19 6.77", "Si 2.10 2.10 6.82", "Si 0.74 4.02 6.89", "Si 2.12 5.93 7.02", "Si 6.20 7.84 7.22", "Si 2.12 9.75 7.55", "Si 6.22 11.66 7.97", "Si 2.11 13.58 8.27", "Si 6.20 15.50 8.46", "Si 7.55 17.42 8.58", "Si 6.18 19.34 8.65", "Si 4.82 0.00 8.70", "Si 3.46 1.92 8.76", "Si 4.83 3.84 8.83", "Si 3.48 5.76 8.95", "Si 4.84 7.68 9.14", "Si 3.49 9.60 9.44", "Si 4.84 11.51 9.86", "Si 3.48 13.42 10.19", "Si 4.84 15.33 10.39", "Si 3.46 17.24 10.51", "Si 4.83 19.16 10.59", "Si 3.45 21.07 10.63", "Si 2.09 1.73 10.67", "Si 0.75 3.66 10.74", "Si 2.11 5.58 10.85", "Si 6.23 7.51 11.02", "Si 2.11 9.45 11.31", "Si 6.22 11.37 11.77", "Si 2.14 13.25 12.15", "Si 6.18 15.15 12.35", "Si 7.56 17.06 12.46", "Si 6.16 18.98 12.53", "Si 7.53 20.90 12.56", "Si 3.44 1.55 12.59", "Si 4.81 3.46 12.63", "Si 3.49 5.40 12.73", "Si 4.85 7.32 12.89", "Si 3.57 9.28 13.12", "Si 4.85 11.20 13.69", "Si 3.48 13.08 14.15", "Si 4.86 14.98 14.34", "Si 3.43 16.89 14.45", "Si 4.79 18.83 14.48", "Si 3.42 20.75 14.50", "Si 2.07 1.40 14.51", "Si 0.70 3.31 14.54", "Si 2.07 5.21 14.57", "Si 6.26 7.16 14.73", "Si 2.18 9.10 14.92", "Si 6.35 11.00 15.51", "Si 2.18 12.88 16.23", "Si 6.14 14.80 16.39", "Si 7.50 16.77 16.42", "Si 6.13 18.71 16.43", "Si 7.50 20.63 16.43", "Si 4.79 3.15 16.44", "Si 3.40 1.27 16.44", "Si 3.39 4.99 16.45", "Si 4.79 6.80 16.47", "Si 3.61 8.74 16.68", "Si 5.44 10.06 17.41", "Si 1.83 8.74 18.14", "Si 6.10 6.80 18.34", "Si 2.06 4.99 18.37", "Si 2.04 1.27 18.37", "Si 0.66 3.15 18.37", "Si 3.39 20.63 18.38", "Si 4.76 18.71 18.38", "Si 3.39 16.77 18.40", "Si 4.74 14.80 18.43", "Si 3.27 12.88 18.59", "Si 4.54 11.00 19.31", "Si 3.26 9.10 19.90", "Si 4.63 7.16 20.09", "Si 3.37 5.21 20.25", "Si 4.74 3.31 20.28", "Si 3.37 1.40 20.31", "Si 7.46 20.75 20.32", "Si 6.09 18.83 20.34", "Si 7.46 16.89 20.37", "Si 6.03 14.98 20.48", "Si 1.97 13.08 20.66", "Si 6.03 11.20 21.13", "Si 1.87 9.28 21.70", "Si 6.04 7.32 21.93", "Si 1.95 5.40 22.09", "Si 0.64 3.46 22.19", "Si 2.01 1.55 22.22", "Si 3.36 20.90 22.26", "Si 4.72 18.98 22.29", "Si 3.33 17.06 22.35", "Si 4.71 15.15 22.47", "Si 3.31 13.25 22.67", "Si 4.67 11.37 23.05", "Si 3.33 9.45 23.51", "Si 4.66 7.51 23.79", "Si 3.33 5.58 23.97", "Si 4.70 3.66 24.07", "Si 3.35 1.73 24.14", "Si 7.44 21.07 24.18", "Si 6.06 19.16 24.23", "Si 7.43 17.24 24.30", "Si 6.05 15.33 24.43", "Si 1.96 13.42 24.63", "Si 6.05 11.51 24.96", "Si 1.95 9.60 25.38", "Si 6.05 7.68 25.68", "Si 1.96 5.76 25.87", "Si 0.61 3.84 25.99", "Si 1.99 1.92 26.06", "Si 0.62 0.00 26.11", "Si 4.71 19.34 26.16", "Si 3.33 17.42 26.24", "Si 4.69 15.50 26.36", "Si 3.33 13.58 26.55", "Si 4.67 11.66 26.85", "Si 3.33 9.75 27.27", "Si 4.69 7.84 27.60", "Si 3.32 5.93 27.80", "Si 4.71 4.02 27.92", "Si 3.34 2.10 28.00", "Si 4.72 0.19 28.04", "Si 6.07 19.53 28.08", "Si 7.42 17.60 28.15", "Si 6.05 15.68 28.26", "Si 1.93 13.75 28.43", "Si 6.05 11.81 28.72", "Si 1.95 9.90 29.18", "Si 6.03 8.01 29.56", "Si 1.98 6.11 29.76", "Si 0.61 4.20 29.87", "Si 2.00 2.28 29.94", "Si 0.64 0.36 29.97", "Si 4.73 19.71 30.00", "Si 3.36 17.80 30.04", "Si 4.67 15.86 30.14", "Si 3.32 13.94 30.30", "Si 4.60 11.98 30.53", "Si 3.31 10.06 31.09", "Si 4.69 8.18 31.56", "Si 3.31 6.28 31.75", "Si 4.73 4.37 31.85", "Si 3.37 2.43 31.89", "Si 4.74 0.51 31.91", "Si 6.09 19.86 31.92", "Si 7.46 17.95 31.95", "Si 6.09 16.05 31.98", "Si 1.91 14.10 32.13", "Si 5.98 12.16 32.33", "Si 1.82 10.26 32.92", "Si 5.99 8.38 33.64", "Si 2.02 6.46 33.80", "Si 0.67 4.49 33.83", "Si 2.04 2.55 33.84", "Si 0.67 0.63 33.84", "Si 3.38 18.11 33.85", "Si 4.76 19.99 33.85", "Si 4.78 16.27 33.86", "Si 3.38 14.46 33.88", "Si 4.55 12.52 34.08"]}, "notes_on_the_results": {"doubts": ["On average its cut runs about 2 Å to one side of the boundary's plane, so one face may keep most or all of the boundary.", "The grains are distorted even in their middles (an atom's neighbours lie up to 0.21 Å from their places), so the two boundaries interact. ", "Its other forms may differ from it only in their grains' thickness.", "In r²SCAN, HSE06 and PBEsol the cleaved cell is spin-polarised."]}, "run_times": ["search for the boundary's low forms, on Tersoff's potential for silicon (in LAMMPS) and the learned potential PET-MAD: 1,958 s on 16 vCPUs (Intel Xeon).", "search for the boundary's low forms, on Kumagai's potential for silicon (in LAMMPS) and the learned potential PET-MAD: 2,014 s on 16 vCPUs (Intel Xeon).", "r²SCAN relaxation of the bulk, in our DFT code (2 atoms): 4 s on 16 vCPUs (AMD EPYC).", "r²SCAN relaxation of one form of the boundary, with single points of it and of the perfect crystal, in our DFT code, 3 runs (196 to 204 atoms): 193 to 312 s each on 16 vCPUs (AMD EPYC 9755, Intel Xeon 6975P-C).", "r²SCAN single points of the bicrystal and the perfect crystal, in our DFT code, 3 runs (196 to 204 atoms): 157 to 371 s each on 32 vCPUs (AMD EPYC 9755, Intel Xeon).", "search for the weakest cut, on the learned potential PET-MAD (200 atoms): 284 s on 16 vCPUs (AMD EPYC).", "r²SCAN relaxation and single point of the cleaved cell, in our DFT code, 2 runs (200 atoms): 2,181 to 2,938 s each on 32 vCPUs (AMD EPYC 9755).", "HSE06 relaxation of the bulk, in our DFT code (2 atoms): 17 s on 16 vCPUs (AMD EPYC).", "HSE06 single points of the bicrystal and the perfect crystal, in our DFT code (200 atoms): 51 s on one H100.", "HSE06 single point of the cleaved cell, in our DFT code (200 atoms): 44 s on one H100.", "PBEsol relaxation of the bulk, in our DFT code (2 atoms): 4 s on 16 vCPUs (AMD EPYC).", "PBEsol single points of the bicrystal and the perfect crystal, in our DFT code (200 atoms): 249 s on 16 vCPUs (Intel Xeon).", "PBEsol single point of the cleaved cell, in our DFT code (200 atoms): 438 s on 32 vCPUs (Intel Xeon).", "search for the perfect crystal's weakest flat cut, on the learned potential PET-MAD (82 atoms): 99 s on 8 vCPUs (AMD EPYC).", "r²SCAN relaxation and single point of the cleaved cell, in our DFT code (82 atoms): 585 s on 16 vCPUs (Intel Xeon)."]}